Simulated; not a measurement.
{"series": "Ordered monolayers: R = octadecyl; Si(111), with one H on each top Si atom; 5.21 molecules per nm²", "what_changes": "the head", "about": "These values are gathered from the members' own records, and the series may have further members that aren't given here. A pair of members is compared in the methods that have both. The methods disagree on it if two put it in opposite orders, each by more than any stated margin, and it's otherwise too close to tell if one is within that margin. Signs are counted likewise. A percentage is null where the mean size is within the margin. Agreement between methods doesn't show that they're right.", "quantities": [{"quantity": "the energy of the equation, per molecule, in eV", "methods_and_checks": ["Plane-wave PAW DFT in VASP 6.6.1, at 0 K with no vibrations. rev-vdW-DF2 relaxed the structures, and r²SCAN+rVV10, optB88-vdW and BEEF-vdW are single points on those. These calculations missed our marks against measured monolayers, as their changes of work function are off by 69 to 87%, mostly too negative, and their energies are unchecked. A second, harder search of 55 random layers found a packing over 0.1 eV lower for 3 of them, by up to 0.3 eV (16%). It moved their changes of work function, which depend strongly on the packing, by about 0.14 eV (12%) on average, and by up to 1.6 eV."], "members": [{"member": "Si–H* + R–CH=CH₂ → Si–CH₂CH₂R*", "rev-vdW-DF2": -2.84, "r²SCAN+rVV10": -2.99, "optB88-vdW": -3.5, "BEEF-vdW": -1.93}, {"member": "Si–H* + R–C≡CH → Si–CH=CHR*", "rev-vdW-DF2": -3.56, "r²SCAN+rVV10": -3.7, "optB88-vdW": -4.22, "BEEF-vdW": -2.74}], "agreement": {"margin": 0.1, "all methods": {"on_each_member's_sign": {"agree": 2, "disagree": 0}, "on_each_pair's_order": {"agree": 1, "disagree": 0}}, "r²SCAN+rVV10 against rev-vdW-DF2": {"on_each_member's_sign": {"agree": 2, "disagree": 0}, "on_each_pair's_order": {"agree": 1, "disagree": 0}, "mean_difference": -0.145, "mean_absolute_difference_as_percent_of_the_mean_size": 4.5, "mean_absolute_difference_in_changes_between_members_as_percent_of_their_mean_size": 1.4}, "optB88-vdW against rev-vdW-DF2": {"on_each_member's_sign": {"agree": 2, "disagree": 0}, "on_each_pair's_order": {"agree": 1, "disagree": 0}, "mean_difference": -0.66, "mean_absolute_difference_as_percent_of_the_mean_size": 20.6, "mean_absolute_difference_in_changes_between_members_as_percent_of_their_mean_size": 0.0}, "BEEF-vdW against rev-vdW-DF2": {"on_each_member's_sign": {"agree": 2, "disagree": 0}, "on_each_pair's_order": {"agree": 1, "disagree": 0}, "mean_difference": 0.865, "mean_absolute_difference_as_percent_of_the_mean_size": 27.0, "mean_absolute_difference_in_changes_between_members_as_percent_of_their_mean_size": 12.5}}}, {"quantity": "the change of work function, in eV", "methods_and_checks": ["Plane-wave PAW DFT in VASP 6.6.1, at 0 K with no vibrations. rev-vdW-DF2 relaxed the structures, and r²SCAN+rVV10, optB88-vdW and BEEF-vdW are single points on those. These calculations missed our marks against measured monolayers, as their changes of work function are off by 69 to 87%, mostly too negative, and their energies are unchecked. A second, harder search of 55 random layers found a packing over 0.1 eV lower for 3 of them, by up to 0.3 eV (16%). It moved their changes of work function, which depend strongly on the packing, by about 0.14 eV (12%) on average, and by up to 1.6 eV."], "members": [{"member": "Si–H* + R–CH=CH₂ → Si–CH₂CH₂R*", "rev-vdW-DF2": -0.94, "r²SCAN+rVV10": -0.94, "optB88-vdW": -0.94, "BEEF-vdW": -0.94}, {"member": "Si–H* + R–C≡CH → Si–CH=CHR*", "rev-vdW-DF2": -1.17, "r²SCAN+rVV10": -1.2, "optB88-vdW": -1.16, "BEEF-vdW": -1.17}], "agreement": {"margin": 0.3, "all methods": {"on_each_member's_sign": {"agree": 2, "disagree": 0}, "on_each_pair's_order": {"agree": 0, "disagree": 0, "too_close_to_tell": 1}}, "r²SCAN+rVV10 against rev-vdW-DF2": {"on_each_member's_sign": {"agree": 2, "disagree": 0}, "on_each_pair's_order": {"agree": 0, "disagree": 0, "too_close_to_tell": 1}, "mean_difference": -0.015, "mean_absolute_difference_as_percent_of_the_mean_size": 1.4, "mean_absolute_difference_in_changes_between_members_as_percent_of_their_mean_size": null}, "optB88-vdW against rev-vdW-DF2": {"on_each_member's_sign": {"agree": 2, "disagree": 0}, "on_each_pair's_order": {"agree": 0, "disagree": 0, "too_close_to_tell": 1}, "mean_difference": 0.005, "mean_absolute_difference_as_percent_of_the_mean_size": 0.5, "mean_absolute_difference_in_changes_between_members_as_percent_of_their_mean_size": null}, "BEEF-vdW against rev-vdW-DF2": {"on_each_member's_sign": {"agree": 2, "disagree": 0}, "on_each_pair's_order": {"agree": 0, "disagree": 0, "too_close_to_tell": 1}, "mean_difference": 0.0, "mean_absolute_difference_as_percent_of_the_mean_size": 0.0, "mean_absolute_difference_in_changes_between_members_as_percent_of_their_mean_size": null}}}]}